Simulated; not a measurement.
{"formula": "Na4InSbO6", "space_group": "C2", "property": "orbital make-up of the electronic states", "method": {"name": "r²SCAN, with Löwdin's projections of the states", "program": "our DFT code", "known_error": "In our tests on 61 crystals, our DFT code and VASP agreed within 0.05 eV on a centre and 1 point on a share nine times in ten, but another choice of orbitals often changes a share by 10 to 60% of itself, and typically moves a centre by 0.1 eV, or by 0.3 for an early metal's d and 0.7 for a metal's p."}, "notes": ["Our DFT code projects the states on free atoms' orbitals, made orthogonal by Löwdin's method, and our own script averages over energy, so counts and shares are approximate.", "A shell's centre is the mean energy of the middle 80% of its filled states, over all its element's atoms, and its marks are the means around their 10% and 90% points. Its count includes its share of the bonds, so a formally empty shell has one too.", "What a shell has below the lowest energy that is counted, as in the 2s bands of N, O and F, is left out, so its count can be short.", "Energies are from the valence-band top, and states are counted down to −12 eV, or −17 for In 5s and Sb 5s. A shell may have gaps between its marks, so its centre is a mean and needn't be a level. Weight in a distant band can pull a mark far out, and the centre too.", "The shares of the highest filled and the lowest empty state are means over any states that are degenerate with them. Those within 0.3 eV can differ, since a flatter band nearby can outweigh that state.", "These states are calculated without spin–orbit coupling, which would split In 5p and Sb 5p.", "The remaining notes are on the crystal's structure and ground state.", "The gap in r²SCAN is typically 20 to 30% too narrow, by our tests."], "caution": "Some of these results are doubtful; see the notes after them.", "structure": {"cell": {"a": 5.573, "b": 9.623, "c": 5.735, "beta": 109.36}, "sites": [["Na", "2a", 0, 0, 0], ["Na", "2a", 0, 0.318, 0], ["Na", "2a", 0, 0.6585, 0], ["Na", "2b", 0, 0.1592, 0.5], ["In", "2b", 0, 0.8264, 0.5], ["Sb", "2b", 0, 0.4918, 0.5], ["O", "4c", 0.205, 0.6475, 0.7132], ["O", "4c", 0.2263, 0.4816, 0.2902], ["O", "4c", 0.2379, 0.3484, 0.714]], "relaxed_in": "r²SCAN", "starting_structure": "a guess, made by putting other elements into another crystal's structure, and relaxing or resizing it with learned potentials"}, "values": {"filled_shells": {"In 5s": {"electrons_per_atom": 0.6, "centre_eV": -4.19, "lower_mark_eV": -5.8, "upper_mark_eV": -3.8}, "In 5p": {"electrons_per_atom": 0.8, "centre_eV": -2.51, "lower_mark_eV": -3.9, "upper_mark_eV": -1.2}, "Sb 5s": {"electrons_per_atom": 0.7, "centre_eV": -6.97, "lower_mark_eV": -7.1, "upper_mark_eV": -6.9}, "Sb 5p": {"electrons_per_atom": 1.1, "centre_eV": -3.64, "lower_mark_eV": -4.0, "upper_mark_eV": -2.9}, "O 2p": {"electrons_per_atom": 5.1, "centre_eV": -1.5, "lower_mark_eV": -4.0, "upper_mark_eV": -0.2}}, "shares_within_0.3_eV_of_the_valence_band_top_percent": {"O 2p": 97, "the rest": 3}, "shares_within_0.3_eV_of_the_conduction_band_bottom_percent": {"O 2p": 17, "Sb 5s": 9, "In 5s": 8, "the rest": 65}, "shares_of_the_highest_filled_state_percent": {"O 2p": 97, "the rest": 3}, "shares_of_the_lowest_empty_state_percent": {"O 2p": 14, "Sb 5s": 9, "In 5s": 8, "the rest": 69}}, "ground_state": {"method": "r²SCAN", "program": "our DFT code", "energy_above_hull_meV_per_atom": 0, "magnetic_order": "none"}, "notes_on_the_results": {"notes": ["The rest of the states lies in shells that aren't named, such as most elements' outer s, or in no orbital, as between the atoms. At the conduction-band bottom it is so large that the named shells are a poor description. Most metals' empty p shells aren't projected on, so their neighbours' counts and shares take in part of that weight."]}, "run_times": {"this_property": ["Our DFT code, r²SCAN single point with density of states (12 atoms, 180 k-points, 1,440-point k-mesh for the density of states): 22 s on 16 vCPUs (AMD EPYC)."]}}